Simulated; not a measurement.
{"film": "amorphous Ga–Zn oxide (Ga:Zn = 1:2)", "defect": "one added Cl", "series": "Added Cl atoms in amorphous Ga–Zn oxide (Ga:Zn = 1:2), from site to site", "method": "Plane-wave PAW DFT in our DFT code, at the one k-point (¼, ¼, ¼) and at the film's own fixed lattice. r²SCAN found the structures, with the middle of a smooth cutoff at 330 eV in the searches and then at 540 eV. HSE06, DD-PBE0 and HISS are single points at those structures, at 510 eV. DD-PBE0 has 1/ε∞ = 0.302 of exact exchange, by the film's calculated ε∞, and HISS is a double range-separated hybrid. An even number of electrons was relaxed without spin, and then tested for a lower magnetic state in r²SCAN, but not in the hybrids. \"HSE06, relaxed\" is no single point, but has each structure converged again in HSE06. At each charge DFT relaxed starting structures about the site. Where a first round of those gave a form of the wanted sort, with an even number of electrons, a learned potential proposed more. The lowest form of that sort was taken, which needn't be the lowest in the cell. Where hops were searched, it then settled, step by step, into any lower minimum that it reaches with its charge kept, either over less than 0.2 eV or, if that minimum is no hop away, by a way no higher than its lowest hop. The film wasn't annealed about it. Only the ion Cl⁻ was searched, between the film's atoms or in the place of an O that it pushes out. The first starts lay within about 3.5 Å of the chosen O, and were followed wherever they relaxed to. A hop moves the defect by over 1.5 Å, or changes which anions are bonded to each other. It keeps its charge all the way, and in r²SCAN has a barrier back of at least 0.15 eV. Ways on which the charge leaves for a band weren't aimed at, and don't count. A move of under 2.5 Å counts only if the ion both loses a metal and gains one. Changing places with an O was hardly searched. A hop may only cross the void that it's in, and leaving that can take several times as much, so the lowest doesn't show how mobile it is. A hop's barrier is r²SCAN's highest saddle over the start, with no zero-point energy or correction for images. Where it has several, those within 0.1 eV of that one were tested too, and some lower ones, as where its prefactor is large. Its rate adds the waiting time over any of them that lengthens the wait by a quarter or more in some method. An untested one may still be the slowest. A rate is along that one way, and counts no time in any minimum but the start. A hop's end may fall further. A single hop may be undone, so these aren't the activation energies of diffusion. Climbing-image nudged elastic bands (NEBs) ran towards the likeliest neighbouring minima. A saddle was sought at each hump, and any that converged was relaxed down both sides, until saddles, or NEBs with no hump, joined the two ends, or a few rounds had run. The lowest hops found are given, with each sort of end in turn. Rates are from harmonic transition-state theory with quantum modes and no thermal expansion, times Skodje and Truhlar's tunnelling factor for a parabolic barrier. A prefactor is one saddle's rate divided by exp(−barrier/kT), so it includes the zero-point energy, which the barrier leaves out. Every method's rate has r²SCAN's prefactor, in which any other mode within 15 cm⁻¹ of zero counts as 15. The modes are the whole cell's, at the lower cutoff. Structures and charges are r²SCAN's. A way that was still unjoined after a few rounds of NEBs was dropped, unless those put it under every joined hop, in which case more were run. In, Ga and Zn count as bonded to O, F or N within 2.65, 2.35 and 2.5 Å, and to Cl within 0.35 more. Two anions are bonded within 2.1 Å, or 2.3 with Cl. A metal's count of O leaves out an added O₂. Its bond to O is broken or made if it passes that length by 0.15 Å on both sides.", "film's_making": "The film is modelled by 7 cubic, periodic and stoichiometric cells of 156 atoms, with no surface and no hydrogen of their own. A learned potential cooled each from a melt, at 30 K/ps from 1,900 to 700 K, at no pressure. Most compositions were cooled more slowly, but those like this one then tend to crystallise. 1 more of this film's cells was dropped for beginning to crystallise. r²SCAN relaxed the cells to zero pressure, though a cube keeps a shear stress of about 1 GPa, and aged them: it put a vacancy (neutral, and +2) or a proton at each O, or a hydride beside each metal atom, relaxed, undid that and relaxed again, and kept any form that was over 0.04 eV lower with no O–O or metal–metal bond. A wider search can still find lower ones. A sputtered or ALD film isn't made so, and its structure may differ.", "known_errors": "At 14 sites of seven such defects in two compositions, r²SCAN's search was repeated with about twice the starts and paths. Two, of F and Cl in an O's place, found lower starts and hadn't ended. Of the others' 14 lowest barriers, eight stayed within 0.05 eV, and six fell, by 3 to 23%, so a lower hop is often missed. Converged again in cells four times as large, in r²SCAN at the lower cutoff, 13 barriers moved by 0.06 eV (root mean square; 4% of their mean), and one of them by about 20%. Another, which moves 26 atoms, didn't converge there. At the same structures, 94 r²SCAN barriers, none of them O₂'s, differed in VASP by 0.05 eV (root mean square; 4% of their mean), and the oxide ion's by 9%. Against the RPA at the same structures, 131 barriers of F, Cl, N₂ and the oxide ion differed by 8% in r²SCAN, 4% in HSE06, 5% in DD-PBE0 and 14% in HISS (root mean squares, over their mean of 1.3 eV). These defects' prefactors weren't tested, and nor was the harmonic approximation.", "lab_check": "We know of no measured barrier or rate that is surely this defect's, so these values are unchecked.", "cell": {"atoms": "Ga24 Zn48 O84", "side_Å": 12.61, "film's_density_g/cm³": 5.14}, "site": "cell 3, site 113, an O that was chosen at random, apart from its cell's others", "charges": [{"charge": "−1", "start": {"it_is": "a chloride ion", "its_anions": [{"atom": "Cl", "its_metals_(and_how_many_O_each_has)": "Ga at 2.44 Å (4 O), Zn at 2.77 Å (3 O)", "Bader_charge_e": -0.71}]}, "search": "21 relaxations at neighbouring places, 19 NEBs and 14 saddles, some of which may be the same", "hops": [{"hop": "Cl moves to another place", "its_move_Å": 3.44, "its_metals": {"kept": "Zn", "lost": "Ga", "gained": "Zn2"}, "saddles_on_the_way": 1, "film's_change": {"furthest_move": "Cl by 3.44 Å", "move_over_0.5_Å": "1 Cl, 3 O and 2 Zn", "bonds_broken": "3 Zn–O", "bonds_made": "1 Ga–O and 1 Zn–O"}, "saddle": {"its_unstable_mode_moves_most": "Cl", "its_anions": [{"atom": "Cl", "its_metals_(and_how_many_O_each_has)": "Zn at 2.47 Å (3 O), Zn at 2.51 Å (3 O), Zn at 2.67 Å (4 O)", "Bader_charge_e": -0.69}], "atoms_within_3.5_Å_of_the_moving_Cl_xyz": "Cl 0.00 0.00 0.00; Zn -1.08 2.03 0.92; Zn 2.25 0.45 -1.00; Zn -2.45 0.13 -1.05; O -2.67 1.13 0.57; O 2.91 -0.49 0.59; O 1.96 2.33 -0.66; O 1.12 -0.95 -2.77; Zn -0.61 -1.85 -2.72; O -2.31 -1.62 -1.82; O 0.26 2.88 1.88; O -0.88 -3.23 0.85", "imaginary_wavenumber_cm⁻¹": 74}, "end": {"it_is": "a chloride ion", "its_anions": [{"atom": "Cl", "its_metals_(and_how_many_O_each_has)": "Zn at 2.44 Å (3 O), Zn at 2.69 Å (3 O), Zn at 2.74 Å (4 O)", "Bader_charge_e": -0.69}]}, "end_over_the_start_eV": {"r²SCAN": -0.08, "HSE06": -0.08, "DD-PBE0": -0.13, "HISS": -0.2, "HSE06, relaxed": -0.07}, "barrier_eV": {"r²SCAN": 0.57, "HSE06": 0.58, "DD-PBE0": 0.57, "HISS": 0.53, "HSE06, relaxed": 0.59}, "barrier's_range_across_methods": {"eV": 0.06, "percent_of_their_mean": 11}, "zero-point_change_eV": 0.03, "rates": {"100 °C": {"prefactor_THz": 0.47, "log10_of_the_rate_per_second": {"r²SCAN": 4.0, "HSE06": 3.9, "DD-PBE0": 4.0, "HISS": 4.5, "HSE06, relaxed": 3.7}, "range_in_decades": 0.8}, "250 °C": {"prefactor_THz": 0.56, "log10_of_the_rate_per_second": {"r²SCAN": 6.3, "HSE06": 6.2, "DD-PBE0": 6.3, "HISS": 6.6, "HSE06, relaxed": 6.1}, "range_in_decades": 0.6}, "400 °C": {"prefactor_THz": 0.61, "log10_of_the_rate_per_second": {"r²SCAN": 7.5, "HSE06": 7.5, "DD-PBE0": 7.5, "HISS": 7.8, "HSE06, relaxed": 7.4}, "range_in_decades": 0.4}}}, {"hop": "Cl moves to another place", "its_move_Å": 3.98, "its_metals": {"kept": "none", "lost": "GaZn", "gained": "Zn3"}, "saddles_on_the_way": 1, "film's_change": {"furthest_move": "Cl by 3.98 Å", "move_over_0.5_Å": "1 Cl, 3 O and 2 Zn", "bonds_broken": "4 Zn–O", "bonds_made": "1 Ga–O and 4 Zn–O"}, "saddle": {"its_unstable_mode_moves_most": "O", "its_anions": [{"atom": "Cl", "its_metals_(and_how_many_O_each_has)": "Zn at 2.50 Å (4 O), Zn at 2.65 Å (4 O)", "Bader_charge_e": -0.71}], "moving_O's_metals": "Zn at 1.89 Å (5 O), Zn at 1.93 Å (5 O), Zn at 1.98 Å (4 O)", "atoms_within_3.5_Å_of_the_moving_O_xyz": "O 0.00 0.00 0.00; Zn -0.48 1.24 -1.35; Zn 1.54 -1.15 0.19; Zn -1.69 -1.01 0.20; Zn 1.27 1.27 1.77; O 2.55 1.13 0.28; Cl -0.35 -1.49 2.43; O -2.56 -0.12 -1.47; O 0.42 2.99 -0.90; O 1.14 1.18 -2.70; Zn 1.35 -0.73 -2.80; Ga 2.13 2.12 -1.27; O 2.47 -1.49 -1.54; O -1.67 -2.82 -0.53", "imaginary_wavenumber_cm⁻¹": 78}, "end": {"it_is": "a chloride ion", "its_anions": [{"atom": "Cl", "its_metals_(and_how_many_O_each_has)": "Zn at 2.32 Å (3 O), Zn at 2.50 Å (3 O), Zn at 2.63 Å (4 O)", "Bader_charge_e": -0.65}]}, "end_over_the_start_eV": {"r²SCAN": -0.42, "HSE06": -0.44, "DD-PBE0": -0.5, "HISS": -0.61, "HSE06, relaxed": -0.42}, "barrier_eV": {"r²SCAN": 0.78, "HSE06": 0.83, "DD-PBE0": 0.83, "HISS": 0.86, "HSE06, relaxed": 0.84}, "barrier's_range_across_methods": {"eV": 0.08, "percent_of_their_mean": 9}, "zero-point_change_eV": 0.0, "rates": {"100 °C": {"prefactor_THz": 8.2, "log10_of_the_rate_per_second": {"r²SCAN": 2.3, "HSE06": 1.7, "DD-PBE0": 1.7, "HISS": 1.3, "HSE06, relaxed": 1.6}, "range_in_decades": 1.0}, "250 °C": {"prefactor_THz": 8.7, "log10_of_the_rate_per_second": {"r²SCAN": 5.4, "HSE06": 5.0, "DD-PBE0": 4.9, "HISS": 4.7, "HSE06, relaxed": 4.9}, "range_in_decades": 0.7}, "400 °C": {"prefactor_THz": 8.9, "log10_of_the_rate_per_second": {"r²SCAN": 7.1, "HSE06": 6.8, "DD-PBE0": 6.7, "HISS": 6.5, "HSE06, relaxed": 6.7}, "range_in_decades": 0.6}}}], "barriers_of_the_other_hops_that_were_found,_in_r²SCAN_at_the_lower_cutoff_eV": [1.48, 2.24, 2.33, 2.45, 2.93], "notes": ["r²SCAN's search also met a minimum 0.42 eV under the start, with the defect 4.0 Å away and 6 of the atoms moved by over 0.5 Å."]}], "note_on_the_runs": "A run of rough relaxations has up to four, with the time of all and the steps of the longest.", "run_times": ["rough r²SCAN relaxations of a search, in our DFT code, 6 runs (157 atoms): 172 to 2,161 s each on 4 vCPUs (AMD EPYC, Intel Xeon).", "rough r²SCAN bands, with their saddles and descents, in our DFT code, 19 runs (157 atoms): 235 to 2,985 s each on 4 vCPUs (AMD EPYC, AMD EPYC 9755, Intel Xeon).", "r²SCAN saddle search and single point, in our DFT code, 2 runs (157 atoms): 169 to 273 s each on 8 vCPUs (AMD EPYC, Intel Xeon).", "single points in HSE06, DD-PBE0, HISS, with the search for lower states, in our DFT code, 4 runs (157 atoms): 844 to 1,247 s each on 16 vCPUs (AMD EPYC, AMD EPYC 9755).", "HSE06 saddle search and single point, in our DFT code, 2 runs (157 atoms): 625 to 742 s each on 16 vCPUs (AMD EPYC, AMD EPYC 9755).", "r²SCAN relaxation and single point, in our DFT code, 2 runs (157 atoms): 253 to 287 s each on 8 vCPUs (AMD EPYC, Intel Xeon).", "HSE06 relaxation and single point, in our DFT code, 2 runs (157 atoms): 543 to 544 s each on 16 vCPUs (Intel Xeon, Intel Xeon 6975P-C).", "the whole cell's rough r²SCAN force constants, by finite differences, in our DFT code, 3 runs (157 atoms): 15,914 to 22,101 s each on 4 vCPUs (Intel Xeon)."]}